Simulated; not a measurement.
{"series": "Adsorption of the compounds MH4 on hydroxylated monoclinic HfO₂(-111), with 2.3 terminal OH and 2.3 bridging OH per nm², beyond DFT", "what_changes": "the central atom M", "about": "These values are gathered from the members' own records, and the series may have further members that aren't given here. A pair of members is compared in the methods that have both. The methods disagree on it if two put it in opposite orders, each by more than any stated margin, and it's otherwise too close to tell if one is within that margin. Signs are counted likewise. A percentage is null where the mean size is within the margin. Agreement between methods doesn't show that they're right.", "quantities": [{"quantity": "adsorption energy, in eV", "methods_and_checks": ["Plane-wave PAW DFT, with one adsorbate in a periodic slab's cell. A learned potential proposed the poses, r²SCAN+rVV10 relaxed the best, and the other functionals took its lowest structure, which they relaxed again on metals and left as it was elsewhere, so another form may be lower in them. Each value is for the lowest structure found in which the adsorbate stays whole, counted from the clean slab and the free adsorbate, and is negative for binding. A member that reacted in every start, or in effect in its lowest structure, is missing. Reactions weren't searched for and no barrier was calculated, so a member with no remark on a lower product may be only metastable too. Members can also differ in their cell, as each one's coverage shows, and unlike surfaces in their slab's thickness and in how fully they're ended. The methods beyond DFT are single points on r²SCAN+rVV10's structures. The RPA takes the whole slab and PBEsol's orbitals, and rSE adds renormalised single excitations. A CCSD(T)-corrected value is RPA+rSE's on the slab, or failing that r²SCAN+rVV10's, plus CCSD(T)'s difference from it on a capped cluster."], "members": [{"member": "CH4", "note": "0.8 per nm²; C partly bonded to the surface's Hf at 3.14 Å; in r²SCAN+rVV10 its class is unchecked against measurements; in RPA+rSE its class is unchecked against measurements", "RPA+rSE": -0.27, "RPA": -0.19, "r²SCAN+rVV10": -0.3, "rev-vdW-DF2": -0.21, "RPBE-D3": -0.25, "HSE06-D3": -0.31, "ωB97M-V": -0.31}, {"member": "SiH4", "note": "0.8 per nm²; Si bonded to the surface's O at 1.71 Å; in r²SCAN+rVV10 its class is unchecked against measurements; in RPA+rSE its class is unchecked against measurements", "RPA+rSE": -0.39, "RPA": -0.24, "r²SCAN+rVV10": -0.57, "rev-vdW-DF2": -0.28, "RPBE-D3": -0.11, "HSE06-D3": -0.71, "ωB97M-V": -0.48}], "agreement": {"margin": 0.05, "all methods": {"on_each_member's_sign": {"agree": 2, "disagree": 0}, "on_each_pair's_order": {"agree": 0, "disagree": 1}}, "RPA against RPA+rSE": {"on_each_member's_sign": {"agree": 2, "disagree": 0}, "on_each_pair's_order": {"agree": 0, "disagree": 0, "too_close_to_tell": 1}, "mean_difference": 0.115, "mean_absolute_difference_as_percent_of_the_mean_size": 34.8, "mean_absolute_difference_in_changes_between_members_as_percent_of_their_mean_size": 58.3}, "r²SCAN+rVV10 against RPA+rSE": {"on_each_member's_sign": {"agree": 2, "disagree": 0}, "on_each_pair's_order": {"agree": 1, "disagree": 0}, "mean_difference": -0.105, "mean_absolute_difference_as_percent_of_the_mean_size": 31.8, "mean_absolute_difference_in_changes_between_members_as_percent_of_their_mean_size": 125.0}, "rev-vdW-DF2 against RPA+rSE": {"on_each_member's_sign": {"agree": 2, "disagree": 0}, "on_each_pair's_order": {"agree": 1, "disagree": 0}, "mean_difference": 0.085, "mean_absolute_difference_as_percent_of_the_mean_size": 25.8, "mean_absolute_difference_in_changes_between_members_as_percent_of_their_mean_size": 41.7}, "RPBE-D3 against RPA+rSE": {"on_each_member's_sign": {"agree": 2, "disagree": 0}, "on_each_pair's_order": {"agree": 0, "disagree": 1}, "mean_difference": 0.15, "mean_absolute_difference_as_percent_of_the_mean_size": 45.5, "mean_absolute_difference_in_changes_between_members_as_percent_of_their_mean_size": 216.7}, "HSE06-D3 against RPA+rSE": {"on_each_member's_sign": {"agree": 2, "disagree": 0}, "on_each_pair's_order": {"agree": 1, "disagree": 0}, "mean_difference": -0.18, "mean_absolute_difference_as_percent_of_the_mean_size": 54.5, "mean_absolute_difference_in_changes_between_members_as_percent_of_their_mean_size": 233.3}, "ωB97M-V against RPA+rSE": {"on_each_member's_sign": {"agree": 2, "disagree": 0}, "on_each_pair's_order": {"agree": 1, "disagree": 0}, "mean_difference": -0.065, "mean_absolute_difference_as_percent_of_the_mean_size": 19.7, "mean_absolute_difference_in_changes_between_members_as_percent_of_their_mean_size": 41.7}}}]}